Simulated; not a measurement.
{"material": "P6₃/mmc V₂AlC(0001) on Cmc2₁ Si₂N₂O(010)", "family": "metals on semiconductors and insulators", "design": {"substrate": "Si2N2O", "film": "V2AlC", "fit": 1}, "method": "One abrupt interface between two stoichiometric slabs in vacuum, at 0 K, with the film strained to the substrate. Indices are on the axes of each space group's standard setting. Each crystal was relaxed beforehand in r²SCAN+rVV10 in VASP. The learned potential PET-MAD ranked its faces and endings, and with D3 chose the arrangement, and but for magnetic metals and some other magnets set the film's thinning and inner displacements and each slab's far face, which DFT holds as they are. r²SCAN+rVV10 in our DFT code (PAW, 480 eV, dipole correction) relaxed up to 6 Å on each side of the interface, and the same atoms of each slab alone, for up to three pairs of endings. The values are those of the pair with the highest work of separation less the cost of its two cuts, which is the potential's less what the bare slabs gain in DFT. Band edges are those of the unstrained bulk crystals in HSE06, plus any spin–orbit shift from r²SCAN in VASP, lined up by the atoms' potentials in each slab's middle, and followed to the interface along any field there.", "check_against_measurements": {"summary": "The barriers were compared with published measurements on 249 pairs, whatever face was measured and with a pair's two barriers related by its measured gap, and were 0.45 eV off for electrons and 0.53 for holes (root mean square), with the largest misses on wide gaps. Their differences between two substrates under one metal beat predicting none, though for electrons only narrowly without the gaps of over 5 eV, but those between two metals on one substrate didn't: they were 0.44 eV off against 0.38, though 70% of those measured at 0.2 eV or more had the right sign. The works were compared with those of 62 pairs, mostly from liquid drops on ceramics or glass and then raised by 28% (the median by which the solid metals' calculated surface energies exceed their liquids' measured surface tensions), and were 0.76 J/m² too high on average, most of all on nitrides, SiC and diamond, and their differences were worse than predicting none (1.04 against 0.54 J/m²). The dipole is unchecked. Where two metals' barriers were calculated to differ by 0.65 eV or more, the measured difference was typically a third of that, so a ranking of metals is the calculation's, and may not hold in real contacts. The 25 electron barriers that were calculated at 0.6 eV or less, with 1.5 eV or more for holes, were 0.5 eV too low on average. About a fifth of the library was added after this comparison: most of its magnets, ordered alloys and semimetals, every crystal of over 24 atoms, and those with Pr, Nd or a noble gas. Eleven electron barriers with those metals, seven of them Cr's, were then 0.77 eV off, or 0.43 without Cr on BN, which was 2.2 eV too low. Three more were stopped unfinished.", "properties": {"electron barrier": {"bar": "missed, with an error in a change of substrate of 0.63 eV, against a bar of 0.40 and 1.31 for predicting no change", "least_change_taken_as_resolved": "0.65 eV"}, "hole barrier": {"bar": "missed, with an error in a change of substrate of 0.80 eV, against a bar of 0.40 and 1.71 for predicting no change", "least_change_taken_as_resolved": "0.8 eV"}}, "failed": {"a barrier's change between two metals on one substrate": "an error of 0.44 eV, against a bar of 0.40 and 0.38 for predicting no change", "work of separation": "an error in a change of 1.04 J/m², against a bar of 0.45 and 0.54 for predicting no change"}}, "known_limit": "Against measurements of liquid metals on crystals with a gap, this method's works of separation did worse than predicting no change. They are those of ideal, clean faces, and can be many times the measured ones, above all on diamond, SiC and nitrides.", "warnings": ["Nothing tests how far the two crystals would react in time, or whether this interface could be grown. Other faces, endings or oxygen contents can give very different values."], "substrate": {"formula": "Si2N2O", "space_group": "Cmc2_1", "lattice_lengths_A": [8.874, 5.489, 4.849], "face": "(010)", "cells_in_the_ending": 1, "outer_planes_before_relaxing": "Si₂N₂, O at 0.5 Å, O at 0.9 Å, Si₂N₂ at 1.3 Å", "on_the_relaxed_bare_face": "each element's outermost atom lies at a depth of 0.0 Å for N, 0.0 Å for O and 0.4 Å for Si", "hse06_gap_eV": 6.65, "r2scan_rvv10_gap_without_spin_orbit_coupling_eV": 5.54, "spin_orbit_coupling_included": false, "bare_ionisation_energy_eV": 7.91, "bare_electron_affinity_eV": 1.26}, "film": {"formula": "V2AlC", "space_group": "P6_3/mmc", "lattice_lengths_A": [2.88, 2.88, 13.097], "face": "(0001)", "cells_in_the_ending": 1, "outer_planes_before_relaxing": "V, C at 1.1 Å, V at 2.3 Å", "on_the_relaxed_bare_face": "each element's outermost atom lies at a depth of 0.0 Å for V, 1.1 Å for C and 4.4 Å for Al", "note": "The lattice lengths are the unstrained crystal's, and the bare levels the strained film's.", "bare_work_function_eV": 4.88}, "fit": "6 cells of V₂AlC(0001) on 1 of Si₂N₂O(010), with [1-100] along [001], in 43.0 Å² and 118 atoms; the film is strained by +2.7% and −2.8% in the plane and +0.1% along its normal", "values": {"electron_barrier_eV": 3.62, "hole_barrier_eV": 3.03, "work_of_separation_J_per_m2": 3.47, "shortest_distance_across_A": 2.11, "interface_dipole_eV": -0.01}, "standard_errors": {}, "definitions": {"electron_barrier_eV": "The substrate's conduction edge less the Fermi level.", "hole_barrier_eV": "The Fermi level less the substrate's valence edge.", "work_of_separation_J_per_m2": "The energy to part the interface into two relaxed slabs, with the film still strained.", "shortest_distance_across_A": "The shortest distance between an atom of the substrate and one of the film.", "interface_dipole_eV": "How far joining raises the film's levels against the substrate's, from where a common vacuum level puts them."}, "search": ["the learned potential PET-MAD, with D3's dispersion, relaxed 64 placings of 4 pairs of endings, and has a work of separation of 3.86 J/m² for this one", "Si₂N₂O ends, before relaxing and in one cell of its face, in Si₂N₂, O at 0.5 Å, O at 0.9 Å, Si₂N₂ at 1.3 Å", "V₂AlC ends, before relaxing and in one cell of its face, in V, C at 1.1 Å, V at 2.3 Å"], "other_endings": ["in the same DFT with Si₂N₂O ending in O, Si₂N₂ at 0.4 Å, Si₂N₂ at 1.9 Å, O at 2.3 Å, which ranks 0.45 J/m² behind: electron barrier 4.22 eV, hole barrier 2.43 eV, dipole −0.10 eV and work of separation 3.23 J/m², with a bare ionisation energy of 7.41 eV for Si₂N₂O and V–N nearest across (its joined cell's furthest atom, of O, moved 0.37 Å)"], "bonding": "shortest distance across 2.11 Å (V–N, the film's atom first); contacts within 1.17 times their covalent radii and 0.7 Å of both atoms' shortest: V–N 9.3 per nm² at 2.11–2.18 Å, V–O 2.3 per nm² at 2.37 Å, V–Si 13.9 per nm² at 2.48–2.73 Å", "structure": {"cell_A": [[4.849, 0.0, 0.0], [0.0, 8.874, 0.0], [0.0, 0.0, 44.8]], "symbols": "N N Si Si O O Si Si N N N N Si Si O O Si Si N N N N Si Si O O Si Si N N N N Si Si O O Si Si N N N N Si Si O O Si Si N N N N Si Si O O Si Si N N N N Si Si O O Si Si N N Al V C V Al V C V Al V C V Al V C V Al V C V Al V C V Al V C V Al V C V Al V C V Al V C V Al V C V Al V C V", "substrate_atoms": 70, "positions_from_the_learned_potential_A": [[3.15, 6.3, 7.09], [3.15, 2.57, 7.1], [4.65, 5.89, 7.45], [4.65, 2.98, 7.45], [0.42, 4.44, 7.08], [2.53, 0.0, 7.99], [2.44, 7.27, 8.26], [2.44, 1.61, 8.26], [0.77, 6.82, 8.47], [0.77, 2.06, 8.48], [3.17, 1.9, 9.84], [3.17, 6.98, 9.84], [4.85, 1.57, 9.97], [4.85, 7.3, 9.97], [0.31, 8.87, 10.21], [2.67, 4.44, 10.71], [2.43, 2.86, 11.06], [2.43, 6.02, 11.06], [0.75, 2.5, 11.21], [0.75, 6.38, 11.21], [3.17, 6.37, 12.57], [3.17, 2.51, 12.57], [4.85, 6.0, 12.72], [4.85, 2.87, 12.72], [0.25, 4.44, 13.06], [2.68, 0.0, 13.47], [2.42, 7.31, 13.81], [2.42, 1.57, 13.81], [0.75, 6.94, 13.95], [0.75, 1.93, 13.95], [3.17, 1.93, 15.32], [3.17, 6.94, 15.32], [4.85, 1.57, 15.47], [4.85, 7.31, 15.47], [0.25, 0.0, 15.81], [2.68, 4.44, 16.21], [2.42, 2.87, 16.55], [2.42, 6.0, 16.55], [0.75, 2.51, 16.7], [0.75, 6.37, 16.7], [3.17, 6.37, 18.06], [3.17, 2.51, 18.06], [4.85, 6.0, 18.21], [4.85, 2.87, 18.21], [0.25, 4.44, 18.55], [2.68, 0.0, 18.95], [2.42, 7.31, 19.29], [2.42, 1.57, 19.29], [0.75, 6.94, 19.44], [0.75, 1.93, 19.44], [3.18, 1.96, 20.79], [3.18, 6.91, 20.79], [0.0, 1.57, 20.96], [4.85, 7.3, 20.96], [0.23, 8.87, 21.29], [2.67, 4.44, 21.88], [2.44, 2.84, 22.06], [2.43, 6.04, 22.06], [0.76, 2.5, 22.22], [0.76, 6.37, 22.22], [3.23, 6.6, 23.48], [3.23, 2.27, 23.48], [4.83, 6.03, 23.73], [4.83, 2.85, 23.73], [4.7, 4.44, 24.05], [1.96, 0.0, 24.57], [2.43, 7.3, 24.82], [2.44, 1.57, 24.82], [0.83, 6.58, 25.1], [0.83, 2.3, 25.11], [0.38, 5.92, 37.72], [4.43, 7.39, 35.52], [3.63, 5.92, 34.39], [0.41, 5.91, 33.26], [4.47, 7.39, 31.11], [0.39, 5.9, 28.98], [3.63, 5.9, 27.79], [4.45, 7.34, 26.68], [0.38, 0.0, 37.72], [4.43, 1.48, 35.52], [3.63, 8.87, 34.39], [0.41, 8.87, 33.26], [4.47, 1.48, 31.11], [0.39, 8.87, 28.96], [3.66, 8.87, 27.83], [4.45, 1.53, 26.68], [2.8, 7.4, 37.72], [2.01, 8.87, 35.52], [1.2, 7.39, 34.39], [2.83, 7.39, 33.26], [2.04, 8.87, 31.11], [2.85, 7.38, 28.97], [1.2, 7.41, 27.88], [2.06, 0.0, 26.81], [0.38, 2.96, 37.72], [4.43, 4.43, 35.52], [3.63, 2.96, 34.39], [0.41, 2.96, 33.26], [4.47, 4.43, 31.11], [0.39, 2.97, 28.98], [3.63, 2.97, 27.79], [4.44, 4.43, 26.7], [2.8, 1.48, 37.72], [2.01, 2.96, 35.52], [1.2, 1.48, 34.39], [2.83, 1.48, 33.26], [2.04, 2.96, 31.11], [2.85, 1.49, 28.97], [1.19, 1.46, 27.88], [1.93, 2.89, 26.78], [2.8, 4.44, 37.72], [2.01, 5.91, 35.52], [1.2, 4.44, 34.39], [2.83, 4.44, 33.26], [2.04, 5.91, 31.11], [2.82, 4.44, 28.92], [1.17, 4.44, 27.8], [1.93, 5.98, 26.78]], "relaxed_positions_A": [[3.15, 6.3, 7.09], [3.15, 2.57, 7.1], [4.65, 5.89, 7.45], [4.65, 2.98, 7.45], [0.42, 4.44, 7.08], [2.53, 0.0, 7.99], [2.44, 7.27, 8.26], [2.44, 1.61, 8.26], [0.77, 6.82, 8.47], [0.77, 2.06, 8.48], [3.17, 1.9, 9.84], [3.17, 6.98, 9.84], [4.85, 1.57, 9.97], [4.85, 7.3, 9.97], [0.31, 8.87, 10.21], [2.67, 4.44, 10.71], [2.43, 2.86, 11.06], [2.43, 6.02, 11.06], [0.75, 2.5, 11.21], [0.75, 6.38, 11.21], [3.17, 6.37, 12.57], [3.17, 2.51, 12.57], [4.85, 6.0, 12.72], [4.85, 2.87, 12.72], [0.25, 4.44, 13.06], [2.68, 0.0, 13.47], [2.42, 7.31, 13.81], [2.42, 1.57, 13.81], [0.75, 6.94, 13.95], [0.75, 1.93, 13.95], [3.17, 1.93, 15.32], [3.17, 6.94, 15.32], [4.85, 1.57, 15.47], [4.85, 7.31, 15.47], [0.25, 0.0, 15.81], [2.68, 4.44, 16.21], [2.42, 2.87, 16.55], [2.42, 6.0, 16.55], [0.75, 2.51, 16.7], [0.75, 6.37, 16.7], [3.17, 6.37, 18.06], [3.17, 2.51, 18.06], [4.85, 6.0, 18.21], [4.85, 2.87, 18.21], [0.25, 4.44, 18.55], [2.68, 0.0, 18.95], [2.42, 7.31, 19.29], [2.42, 1.57, 19.29], [0.75, 6.94, 19.44], [0.75, 1.93, 19.44], [3.18, 1.95, 20.79], [3.18, 6.92, 20.79], [0.0, 1.57, 20.97], [4.85, 7.3, 20.97], [0.25, 8.87, 21.3], [2.7, 4.44, 21.83], [2.44, 2.84, 22.05], [2.44, 6.03, 22.05], [0.76, 2.51, 22.22], [0.76, 6.36, 22.22], [3.23, 6.55, 23.49], [3.23, 2.33, 23.49], [4.84, 6.02, 23.74], [4.84, 2.85, 23.74], [4.8, 4.44, 24.09], [2.04, -0.0, 24.47], [2.44, 7.31, 24.81], [2.44, 1.57, 24.81], [0.83, 6.66, 25.09], [0.82, 2.22, 25.09], [0.35, 5.92, 37.76], [4.4, 7.39, 35.56], [3.6, 5.92, 34.44], [0.38, 5.92, 33.3], [4.44, 7.39, 31.16], [0.35, 5.92, 29.0], [3.57, 5.91, 27.83], [4.39, 7.35, 26.71], [0.35, 0.0, 37.76], [4.4, 1.48, 35.56], [3.6, 8.87, 34.44], [0.38, 8.87, 33.3], [4.44, 1.48, 31.16], [0.36, 8.87, 29.01], [3.61, 8.87, 27.86], [4.39, 1.52, 26.71], [2.77, 7.4, 37.76], [1.98, 8.87, 35.56], [1.18, 7.4, 34.44], [2.8, 7.4, 33.3], [2.02, 8.87, 31.16], [2.81, 7.38, 29.0], [1.16, 7.41, 27.9], [1.99, -0.0, 26.84], [0.35, 2.96, 37.76], [4.4, 4.44, 35.56], [3.6, 2.96, 34.44], [0.38, 2.96, 33.3], [4.44, 4.44, 31.16], [0.35, 2.96, 29.0], [3.57, 2.96, 27.83], [4.31, 4.44, 26.78], [2.77, 1.48, 37.76], [1.98, 2.96, 35.56], [1.18, 1.48, 34.44], [2.8, 1.48, 33.3], [2.02, 2.96, 31.16], [2.81, 1.49, 29.0], [1.16, 1.46, 27.9], [1.86, 2.93, 26.79], [2.77, 4.44, 37.76], [1.98, 5.92, 35.56], [1.18, 4.44, 34.44], [2.8, 4.44, 33.3], [2.02, 5.92, 31.16], [2.77, 4.44, 28.99], [1.1, 4.44, 27.85], [1.86, 5.94, 26.79]], "largest_force_eV_per_A": 0.038}, "run_times": ["structure search with the learned potential PET-MAD and D3 (118 atoms): 328 s on 16 vCPUs (Intel Xeon).", "r²SCAN+rVV10 potentials and edges of a bulk crystal in our DFT code (10 atoms): 12 s on 16 vCPUs (AMD EPYC).", "HSE06 band edges of a bulk crystal in our DFT code (10 atoms): 7 s on 16 vCPUs (AMD EPYC).", "r²SCAN+rVV10 relaxation of a slab in our DFT code, 5 runs (48 to 118 atoms): 40 to 215 s each on 16 vCPUs (AMD EPYC, Intel Xeon).", "r²SCAN+rVV10 single point of a slab in our DFT code, 5 runs (48 to 118 atoms): 21 to 362 s each on 16 vCPUs (AMD EPYC, Intel Xeon)."]}